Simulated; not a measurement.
{"series": "Adsorption of the hydrides of Ge, As, Se and Br on chlorinated rutile TiO₂(110), with 2.6 terminal Cl and 2.6 bridging Cl per nm²", "what_changes": "the element", "about": "These values are gathered from the members' own records, and the series may have further members that aren't given here. A pair of members is compared in the methods that have both. The methods disagree on it if two put it in opposite orders, each by more than any stated margin, and it's otherwise too close to tell if one is within that margin. Signs are counted likewise. A percentage is null where the mean size is within the margin. Agreement between methods doesn't show that they're right.", "quantities": [{"quantity": "adsorption energy, in eV", "methods_and_checks": ["Plane-wave PAW DFT, with one adsorbate in a periodic slab's cell. A learned potential proposed the poses, r²SCAN+rVV10 relaxed the best, and the other functionals took its lowest structure, which they relaxed again on metals and left as it was elsewhere, so another form may be lower in them. Each value is for the lowest structure found in which the adsorbate stays whole, counted from the clean slab and the free adsorbate, and is negative for binding. A member that reacted in every start, or in effect in its lowest structure, is missing. Reactions weren't searched for and no barrier was calculated, so a member with no remark on a lower product may be only metastable too. Members can also differ in their cell, as each one's coverage shows, and unlike surfaces in their slab's thickness and in how fully they're ended."], "members": [{"member": "GeH4", "note": "0.9 per nm²; H bonded to the surface's Ti at 2.20 Å; the search also met a lower product of a reaction, at -0.63 eV in r²SCAN+rVV10; its class is unchecked against measurements", "r²SCAN+rVV10": -0.57, "rev-vdW-DF2": -0.48, "RPBE-D3": -0.55, "HSE06-D3": -0.7, "ωB97M-V": -0.64}, {"member": "AsH3", "note": "0.9 per nm²; As bonded to the surface's Ti at 2.83 Å; its class is unchecked against measurements", "r²SCAN+rVV10": -0.82, "rev-vdW-DF2": -0.68, "RPBE-D3": -0.72, "HSE06-D3": -1.02, "ωB97M-V": -0.88}, {"member": "HBr", "note": "0.9 per nm²; Br bonded to the surface's Ti at 2.94 Å, hydrogen-bonded; the search also met a lower product of a reaction, at -1.16 eV in r²SCAN+rVV10; its class is unchecked against measurements", "r²SCAN+rVV10": -0.57, "rev-vdW-DF2": -0.48, "RPBE-D3": -0.43, "HSE06-D3": -0.63, "ωB97M-V": -0.56}], "agreement": {"margin": 0.05, "all methods": {"on_each_member's_sign": {"agree": 3, "disagree": 0}, "on_each_pair's_order": {"agree": 2, "disagree": 0, "too_close_to_tell": 1}}, "rev-vdW-DF2 against r²SCAN+rVV10": {"on_each_member's_sign": {"agree": 3, "disagree": 0}, "on_each_pair's_order": {"agree": 2, "disagree": 0, "too_close_to_tell": 1}, "mean_difference": 0.107, "mean_absolute_difference_as_percent_of_the_mean_size": 16.3, "mean_absolute_difference_in_changes_between_members_as_percent_of_their_mean_size": 20.0}, "RPBE-D3 against r²SCAN+rVV10": {"on_each_member's_sign": {"agree": 3, "disagree": 0}, "on_each_pair's_order": {"agree": 2, "disagree": 0, "too_close_to_tell": 1}, "mean_difference": 0.0867, "mean_absolute_difference_as_percent_of_the_mean_size": 13.3, "mean_absolute_difference_in_changes_between_members_as_percent_of_their_mean_size": 48.0}, "HSE06-D3 against r²SCAN+rVV10": {"on_each_member's_sign": {"agree": 3, "disagree": 0}, "on_each_pair's_order": {"agree": 2, "disagree": 0, "too_close_to_tell": 1}, "mean_difference": -0.13, "mean_absolute_difference_as_percent_of_the_mean_size": 19.9, "mean_absolute_difference_in_changes_between_members_as_percent_of_their_mean_size": 56.0}, "ωB97M-V against r²SCAN+rVV10": {"on_each_member's_sign": {"agree": 3, "disagree": 0}, "on_each_pair's_order": {"agree": 2, "disagree": 0, "too_close_to_tell": 1}, "mean_difference": -0.04, "mean_absolute_difference_as_percent_of_the_mean_size": 7.1, "mean_absolute_difference_in_changes_between_members_as_percent_of_their_mean_size": 32.0}}}]}